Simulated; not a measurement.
{"series": "Ordered monolayers: R–COOH → RCOO* + H*; bare AlN(10-10); 2.59 molecules per nm²", "what_changes": "the tail", "about": "These values are gathered from the members' own records, and the series may have further members that aren't given here. A pair of members is compared in the methods that have both. The methods disagree on it if two put it in opposite orders, each by more than any stated margin, and it's otherwise too close to tell if one is within that margin. Signs are counted likewise. A percentage is null where the mean size is within the margin. Agreement between methods doesn't show that they're right.", "quantities": [{"quantity": "the energy of the equation, per molecule, in eV", "methods_and_checks": ["Plane-wave PAW DFT in VASP 6.6.1, at 0 K with no vibrations. rev-vdW-DF2 relaxed the structures, and r²SCAN+rVV10, optB88-vdW and BEEF-vdW are single points on those. These calculations missed our marks against measured monolayers, as their changes of work function are off by 69 to 87%, mostly too negative, and their energies are unchecked. A second, harder search of 55 random layers found a packing over 0.1 eV lower for 3 of them, by up to 0.3 eV (16%). It moved their changes of work function, which depend strongly on the packing, by about 0.14 eV (12%) on average, and by up to 1.6 eV."], "members": [{"member": "R = ethyl", "rev-vdW-DF2": -4.65, "r²SCAN+rVV10": -4.95, "optB88-vdW": -4.83, "BEEF-vdW": -4.43}, {"member": "R = butyl", "rev-vdW-DF2": -4.81, "r²SCAN+rVV10": -5.11, "optB88-vdW": -5.05, "BEEF-vdW": -4.56}, {"member": "R = 1H,1H,2H,2H-perfluorohexyl", "rev-vdW-DF2": -4.98, "r²SCAN+rVV10": -5.38, "optB88-vdW": -5.37, "BEEF-vdW": -4.8}, {"member": "R = pentafluorophenyl", "rev-vdW-DF2": -4.85, "r²SCAN+rVV10": -5.22, "optB88-vdW": -5.11, "BEEF-vdW": -4.65}, {"member": "R = phenyl", "rev-vdW-DF2": -4.79, "r²SCAN+rVV10": -5.11, "optB88-vdW": -5.02, "BEEF-vdW": -4.54}, {"member": "R = benzyl", "rev-vdW-DF2": -4.99, "r²SCAN+rVV10": -5.34, "optB88-vdW": -5.28, "BEEF-vdW": -4.59}, {"member": "R = octyl", "rev-vdW-DF2": -5.06, "r²SCAN+rVV10": -5.35, "optB88-vdW": -5.42, "BEEF-vdW": -4.83}, {"member": "R = 11-aminoundecyl", "rev-vdW-DF2": -5.38, "r²SCAN+rVV10": -5.68, "optB88-vdW": -5.88, "BEEF-vdW": -5.09}, {"member": "R = 11-hydroxyundecyl", "rev-vdW-DF2": -5.4, "r²SCAN+rVV10": -5.7, "optB88-vdW": -5.9, "BEEF-vdW": -5.04}, {"member": "R = undec-10-enyl", "rev-vdW-DF2": -5.26, "r²SCAN+rVV10": -5.58, "optB88-vdW": -5.74, "BEEF-vdW": -4.84}, {"member": "R = undecyl", "rev-vdW-DF2": -5.28, "r²SCAN+rVV10": -5.57, "optB88-vdW": -5.75, "BEEF-vdW": -5.03}, {"member": "R = 12,12,12-trifluorododecyl", "rev-vdW-DF2": -5.4, "r²SCAN+rVV10": -5.71, "optB88-vdW": -5.93, "BEEF-vdW": -5.15}, {"member": "R = biphenyl-4-yl", "rev-vdW-DF2": -5.1, "r²SCAN+rVV10": -5.44, "optB88-vdW": -5.49, "BEEF-vdW": -4.74}, {"member": "R = dodecyl", "rev-vdW-DF2": -5.35, "r²SCAN+rVV10": -5.63, "optB88-vdW": -5.85, "BEEF-vdW": -5.03}, {"member": "R = octadecyl", "rev-vdW-DF2": -5.86, "r²SCAN+rVV10": -6.14, "optB88-vdW": -6.57, "BEEF-vdW": -5.5}], "agreement": {"margin": 0.1, "all methods": {"on_each_member's_sign": {"agree": 15, "disagree": 0}, "on_each_pair's_order": {"agree": 77, "disagree": 0, "too_close_to_tell": 28}}, "r²SCAN+rVV10 against rev-vdW-DF2": {"on_each_member's_sign": {"agree": 15, "disagree": 0}, "on_each_pair's_order": {"agree": 85, "disagree": 0, "too_close_to_tell": 20}, "mean_difference": -0.317, "mean_absolute_difference_as_percent_of_the_mean_size": 6.2, "mean_absolute_difference_in_changes_between_members_as_percent_of_their_mean_size": 10.4}, "optB88-vdW against rev-vdW-DF2": {"on_each_member's_sign": {"agree": 15, "disagree": 0}, "on_each_pair's_order": {"agree": 88, "disagree": 0, "too_close_to_tell": 17}, "mean_difference": -0.402, "mean_absolute_difference_as_percent_of_the_mean_size": 7.8, "mean_absolute_difference_in_changes_between_members_as_percent_of_their_mean_size": 45.7}, "BEEF-vdW against rev-vdW-DF2": {"on_each_member's_sign": {"agree": 15, "disagree": 0}, "on_each_pair's_order": {"agree": 79, "disagree": 0, "too_close_to_tell": 26}, "mean_difference": 0.289, "mean_absolute_difference_as_percent_of_the_mean_size": 5.6, "mean_absolute_difference_in_changes_between_members_as_percent_of_their_mean_size": 24.1}}}, {"quantity": "the change of work function, in eV", "methods_and_checks": ["Plane-wave PAW DFT in VASP 6.6.1, at 0 K with no vibrations. rev-vdW-DF2 relaxed the structures, and r²SCAN+rVV10, optB88-vdW and BEEF-vdW are single points on those. These calculations missed our marks against measured monolayers, as their changes of work function are off by 69 to 87%, mostly too negative, and their energies are unchecked. A second, harder search of 55 random layers found a packing over 0.1 eV lower for 3 of them, by up to 0.3 eV (16%). It moved their changes of work function, which depend strongly on the packing, by about 0.14 eV (12%) on average, and by up to 1.6 eV."], "members": [{"member": "R = ethyl", "rev-vdW-DF2": -1.63, "r²SCAN+rVV10": -1.65, "optB88-vdW": -1.63, "BEEF-vdW": -1.54}, {"member": "R = butyl", "rev-vdW-DF2": -1.61, "r²SCAN+rVV10": -1.63, "optB88-vdW": -1.61, "BEEF-vdW": -1.53}, {"member": "R = 1H,1H,2H,2H-perfluorohexyl", "rev-vdW-DF2": -0.12, "r²SCAN+rVV10": -0.11, "optB88-vdW": -0.12, "BEEF-vdW": -0.04}, {"member": "R = pentafluorophenyl", "rev-vdW-DF2": -0.75, "r²SCAN+rVV10": -0.8, "optB88-vdW": -0.75, "BEEF-vdW": -0.65}, {"member": "R = phenyl", "rev-vdW-DF2": -1.62, "r²SCAN+rVV10": -1.63, "optB88-vdW": -1.63, "BEEF-vdW": -1.55}, {"member": "R = benzyl", "rev-vdW-DF2": -1.42, "r²SCAN+rVV10": -1.43, "optB88-vdW": -1.42, "BEEF-vdW": -1.34}, {"member": "R = octyl", "rev-vdW-DF2": -1.5, "r²SCAN+rVV10": -1.51, "optB88-vdW": -1.5, "BEEF-vdW": -1.43}, {"member": "R = 11-aminoundecyl", "rev-vdW-DF2": -1.41, "r²SCAN+rVV10": -1.43, "optB88-vdW": -1.42, "BEEF-vdW": -1.34}, {"member": "R = 11-hydroxyundecyl", "rev-vdW-DF2": -1.3, "r²SCAN+rVV10": -1.31, "optB88-vdW": -1.3, "BEEF-vdW": -1.22}, {"member": "R = undec-10-enyl", "rev-vdW-DF2": -1.19, "r²SCAN+rVV10": -1.19, "optB88-vdW": -1.19, "BEEF-vdW": -1.11}, {"member": "R = undecyl", "rev-vdW-DF2": -1.44, "r²SCAN+rVV10": -1.46, "optB88-vdW": -1.45, "BEEF-vdW": -1.37}, {"member": "R = 12,12,12-trifluorododecyl", "rev-vdW-DF2": -1.06, "r²SCAN+rVV10": -1.06, "optB88-vdW": -1.06, "BEEF-vdW": -0.99}, {"member": "R = biphenyl-4-yl", "rev-vdW-DF2": -1.47, "r²SCAN+rVV10": -1.48, "optB88-vdW": -1.48, "BEEF-vdW": -1.41}, {"member": "R = dodecyl", "rev-vdW-DF2": -1.48, "r²SCAN+rVV10": -1.5, "optB88-vdW": -1.49, "BEEF-vdW": -1.41}, {"member": "R = octadecyl", "rev-vdW-DF2": -1.43, "r²SCAN+rVV10": -1.44, "optB88-vdW": -1.43, "BEEF-vdW": -1.35}], "agreement": {"margin": 0.3, "all methods": {"on_each_member's_sign": {"agree": 14, "disagree": 0, "too_close_to_tell": 1}, "on_each_pair's_order": {"agree": 43, "disagree": 0, "too_close_to_tell": 62}}, "r²SCAN+rVV10 against rev-vdW-DF2": {"on_each_member's_sign": {"agree": 14, "disagree": 0, "too_close_to_tell": 1}, "on_each_pair's_order": {"agree": 43, "disagree": 0, "too_close_to_tell": 62}, "mean_difference": -0.0133, "mean_absolute_difference_as_percent_of_the_mean_size": 1.1, "mean_absolute_difference_in_changes_between_members_as_percent_of_their_mean_size": 3.6}, "optB88-vdW against rev-vdW-DF2": {"on_each_member's_sign": {"agree": 14, "disagree": 0, "too_close_to_tell": 1}, "on_each_pair's_order": {"agree": 44, "disagree": 0, "too_close_to_tell": 61}, "mean_difference": -0.00333, "mean_absolute_difference_as_percent_of_the_mean_size": 0.3, "mean_absolute_difference_in_changes_between_members_as_percent_of_their_mean_size": 1.2}, "BEEF-vdW against rev-vdW-DF2": {"on_each_member's_sign": {"agree": 14, "disagree": 0, "too_close_to_tell": 1}, "on_each_pair's_order": {"agree": 44, "disagree": 0, "too_close_to_tell": 61}, "mean_difference": 0.0767, "mean_absolute_difference_as_percent_of_the_mean_size": 5.9, "mean_absolute_difference_in_changes_between_members_as_percent_of_their_mean_size": 2.7}}}]}